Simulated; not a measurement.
{"formula": "Sr2PtCmO6", "space_group": "P2_1/c", "property": "Bader charges", "method": {"name": "r²SCAN, with Bader's analysis of the density", "program": "our DFT code", "known_error": "In our tests on over 100 crystals, our DFT code's and VASP's mean charges of an element differed by 0.01 e in the median, and by about 0.3 e at most, in perchlorates, where our DFT code's match a calculation with all the electrons."}, "notes": ["A Bader charge is not an oxidation state: in a salt it's usually smaller, and in an alloy it also counts how the atoms share the space.", "Our own script averages the atoms' charges, and gives any maximum of the density on a bond between two like atoms of a non-metal or metalloid to those atoms.", "Electrons between the atoms, as in an electride, count as an atom's unless the density has a maximum there.", "The values leave out spin–orbit coupling.", "The remaining notes are on the crystal's structure and ground state.", "Nearly all the compounds of Cm from which the hull is built are copies of like elements' compounds, so a missing competing phase is likelier than usual.", "Without a U, r²SCAN can turn an insulating oxide or halide with moments into a metal.", "r²SCAN can choose the wrong magnetic order in a metal."], "values": {"mean_charges_e": {"Sr": 1.62, "Pt": 1.72, "Cm": 2.15, "O": -1.19}, "mean_basin_volumes_Å3": {"Sr": 16.6, "Pt": 12.0, "Cm": 15.6, "O": 13.4}}, "structure": {"cell": {"a": 5.832, "b": 5.876, "c": 10.044, "beta": 124.94}, "sites": [["Sr", "4e", 0.2384, 0.0395, 0.7485], ["Pt", "2a", 0, 0, 0], ["Cm", "2d", 0.5, 0, 0.5], ["O", "4e", 0.152, 0.2261, 0.457], ["O", "4e", 0.23, 0.6993, 0.4567], ["O", "4e", 0.3162, 0.0206, 0.2348]], "relaxed_in": "r²SCAN", "starting_structure": "a guess, made by putting other elements into another crystal's structure, with its cell estimated from like compounds, by learned potentials and a fit to DFT's volumes"}, "ground_state": {"method": "r²SCAN", "program": "our DFT code", "energy_above_hull_meV_per_atom": 0, "magnetic_order": "ferromagnetic"}, "run_times": {"this_property": ["Our DFT code, r²SCAN single point with Bader charges (20 atoms, 384 k-points, spin-polarised): 3.2 min on 16 vCPUs (Intel Xeon)."]}}